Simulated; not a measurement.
{"reaction": "SiCl3(CH2CH2CH3) + SiH(NH2)3 → SiHCl2(CH2CH2CH3) + SiCl(NH2)3", "site": "SiH(NH2)3 stands for a hydride on nitride. The surface is silicon nitride.", "what": "Exchange. It breaks Si–Cl and Si–H, and makes Si–H and Si–Cl.", "about": "In area-selective deposition, unwanted growth often starts at a few sites or flaws of the surface that should stay bare. This is one first reaction at such a site, of a precursor, a fragment of one, an inhibitor, a co-reactant or a by-product. The second reactant is a small molecule that stands for one site of a surface, and its other groups only cap the bonds that would go on into the solid. It's free in the gas, so it lacks the solid's stiffness, crowding and neighbouring sites, and a cap that bends round and binds can set a value or a trend. Each molecule is taken as a monomer, though some dimerise, as many of Al's do. The entropies and rates are those of two free molecules, so they don't give a chance of sticking to a surface. The reaction was listed by rule, so the same pair may react faster in another way, and its molecules may never have been made. A complex may be held by a cap, and needn't be the lowest. Formulas show which atoms were joined at the start, and no multiple bonds.", "method": {"program": "PySCF 2.15.1, in Gaussian basis sets with density fitting. Elements beyond Kr have scalar-relativistic core potentials, and lighter ones no relativity.", "search": "The learned potential OrbMol-v2 searched each molecule's shapes, conformers and spins. It sought the path from random guesses with the bonds half made, and by drawing the free molecules together, and followed each saddle down on both sides. Isomers of one complex are taken to interconvert freely.", "structures": "The lowest few forms of each molecule and the lowest path's saddles were relaxed in ωB97X-D3(BJ), in def2-TZVP with def2-SVP on C and H. So were that path's intermediates, and the reactants' complex and the deepest one where the potential binds them by over 34 kJ/mol, in one whole spin. That functional also gave the harmonic vibrations (by finite differences), the dipoles, the Mayer bond orders and the Hirshfeld charges, whose free atoms are spherical, spin-restricted Hartree–Fock ones.", "energies": "Single points on those structures in def2-TZVPD, with no counterpoise correction. ωB97M-V is the main method, and each molecule has the spin that is lowest in it. Open shells are unrestricted, and so is a singlet saddle, pair's complex or molecule with a partly filled d shell, where ωB97X-D3(BJ) finds that lower. Those states were tested for stability only in that functional, from which the others start. The d⁰ molecules of Cr, Ru and Os were tested too, unless a doubt says otherwise, but are taken as open shells only where all four functionals prefer that by 8 kJ/mol or more, since exact exchange favours it. Other singlet molecules are restricted and untested. r²SCAN has no exact exchange, and usually puts barriers too low. Spin–orbit coupling is left out, but for the levels of free O, OH and halogen atoms, which are from separate first-order PBE0 runs in our DFT code.", "CCSD(T)": "On restricted Hartree–Fock orbitals with a frozen core, in def2-TZVPP, plus MP2's change on going to def2-QZVPP. It isn't extrapolated to a complete basis. Transition metals' outer s and p shells, and the d shells of Ga to Br and In to I, are correlated in these valence bases with no counterpoise correction, which overbinds their saddles and complexes (by up to 26 kJ/mol, or 39%, in a few tests in MP2).", "thermal_terms": "Ideal gases at 1 bar, of rigid rotors with unscaled harmonic vibrations, each in one conformer. The entropy of modes under about 100 cm⁻¹ is damped by Grimme's formula. All the methods share these terms.", "rates": "Transition-state theory from the free reactants over each saddle, with Eckart's tunnelling. That is in series with their meeting, as hard spheres 5 Å across, and with the products' parting, by detailed balance with such a meeting (or for a single product, with its falling apart at kT/h). They're forward rates, in the limit of high pressure, with any complex in a steady state. An error of 10 kJ/mol changes one eightfold at 300 °C. The shared entropies' error can be tenfold too, and isn't in the spread."}, "known_errors": ["Against measurements on small molecules, ωB97M-V missed three of our five marks. Its reaction enthalpies are off by 7 kJ/mol on average (8%) in 27 cases with no transition metal, which passed, and by 20 (24%) in 14 with one, which missed. Its 16 rates of abstraction are off threefold on average, which passed. Its 12 other rates are off twentyfold, and their changes between like cases by 106%, which missed. The worst are its only two of transition metals: Ti(NMe2)4 with NH3 is ten million times too slow, for no known reason, and Fe(CO)4 with H2, which changes spin, 20,000 times too fast. Its 20 activation energies are off by 7 kJ/mol (42%), which missed. In that order CCSD(T), which lacks that Ti case, is off by 6%, 16%, elevenfold, eightfold and 21%. Four more cases have no calculated rate. Nearly all the rates are of silanes and germanes, and none is of Mo, W, Ru, Rh or Ir, nor of an exchange between centres, a silylation, an addition to an oxo or a transfer of O.", "In 47 random cases with a rate, most of them small, a separate search from other random starts gave one over ten times higher in 1 (2%), by 300,000 times, and over ten times lower in 2.", "DFT refines only the potential's lowest saddle for a stage, unless that fails. ", "No site's model was checked against a measurement on a surface. So a small difference between two sites may be chance."], "molecules": {"SiCl3(CH2CH2CH3)": {"spin": "singlet", "reacting_bonds": ["Si–Cl 2.04 Å, order 1.20"], "charges_e": ["Si +0.36"], "dipole_D": 2.25, "symmetry_number": 1}, "SiH(NH2)3": {"spin": "singlet", "reacting_bonds": ["Si–H 1.49 Å, order 0.95"], "charges_e": ["Si +0.42"], "dipole_D": 1.11, "symmetry_number": 1}, "SiHCl2(CH2CH2CH3)": {"spin": "singlet", "reacting_bonds": ["Si–H 1.48 Å, order 0.95"], "charges_e": ["Si +0.36"], "dipole_D": 2.13, "symmetry_number": 1}, "SiCl(NH2)3": {"spin": "singlet", "reacting_bonds": ["Si–Cl 2.07 Å, order 1.10"], "charges_e": ["Si +0.44"], "dipole_D": 2.49, "symmetry_number": 1}}, "reaction_enthalpy_at_298_K_kJ_mol": {"ωB97M-V": -17.9, "PW6B95-D3(BJ)": -17.5, "PBE0-D3(BJ)": -17.8, "r²SCAN-D4": -18.1, "CCSD(T)": -17.5, "range": "0.6 kJ/mol, 3% of their mean size", "signs": "agree"}, "of_which_zero_point_kJ_mol": 0.7, "reaction_entropy_at_298_K_J_mol_K": 3.0, "ωB97M-V_reaction_free_energy_at_1_bar_kJ_mol": {"100 °C": -19.2, "200 °C": -19.6, "300 °C": -20.0, "400 °C": -20.5}, "paths": [{"whole_spin": "singlet", "tries": 224, "path": "The lowest found. A lower one may exist.", "stages": [{"imaginary_mode_cm-1": "121i", "enthalpy_over_the_free_reactants_at_298_K_kJ_mol": {"ωB97M-V": 123.7, "PW6B95-D3(BJ)": 113.0, "PBE0-D3(BJ)": 112.9, "r²SCAN-D4": 114.5, "range": "10.8 kJ/mol, 9% of their mean size", "signs": "agree"}, "of_which_zero_point_kJ_mol": 6.3, "entropy_at_298_K_J_mol_K": -191.4, "parting": ["Si–Cl 2.42 Å, order 0.56", "Si–H 1.66 Å, order 0.38"], "forming": ["Si–H 1.55 Å, order 0.56", "Si–Cl 2.59 Å, order 0.36"], "other_bonds_between_the_two": ["Si–Si 2.96 Å, order 0.19"], "charge_on_the_first_reactants_atoms_e": -0.2, "structure_Å": "C 0.00 0.00 0.00; H 1.05 0.20 -0.27; H -0.19 -1.07 -0.16; H -0.64 0.56 -0.70; C -0.29 0.40 1.45; H 0.38 -0.15 2.12; H -0.06 1.47 1.59; C -1.74 0.13 1.85; H -1.99 -0.93 1.75; H -2.43 0.72 1.22; Si -2.06 0.65 3.61; Cl -2.33 2.75 3.35; Cl -1.13 -1.45 4.39; Cl -3.83 0.21 4.52; N -1.16 -0.05 6.95; H -1.77 -0.84 6.85; H -1.26 0.46 7.82; Si -0.06 0.46 5.79; H -0.86 1.10 4.48; N 1.38 -0.20 5.20; H 2.26 0.18 5.51; H 1.43 -1.09 4.74; N 0.41 2.02 6.32; H 1.09 2.54 5.80; H -0.29 2.64 6.70"}]}], "rates": {"°C": [100, 200, 300, 400], "log10_rate_constant_cm3_per_molecule_and_s": {"ωB97M-V": [-33.8, -30.1, -27.6, -25.8], "PW6B95-D3(BJ)": [-32.3, -28.9, -26.6, -25.0], "PBE0-D3(BJ)": [-32.3, -28.9, -26.6, -25.0], "r²SCAN-D4": [-32.5, -29.0, -26.7, -25.1], "range": [1.5, 1.2, 1.0, 0.8]}, "ωB97M-V_log10_chance_per_collision": [-24.3, -20.6, -18.2, -16.4], "ωB97M-V_limited_at_300_°C_by": "a saddle", "ωB97M-V_tunnelling_factor_at_the_highest_saddle": [1.0, 1.0, 1.0, 1.0]}, "run_times": ["search over shapes, conformers and spins, with the learned potential OrbMol-v2, 4 runs (11 to 14 atoms): 30 to 45 s each on 4 vCPUs (AMD EPYC).", "ωB97X-D3(BJ) relaxations and vibrations, and single points in four functionals, in PySCF, 4 runs (11 to 14 atoms): 147 to 528 s each on 8 vCPUs (AMD EPYC).", "search for a reaction's path, with the learned potential OrbMol-v2, 2 runs (25 atoms): 1,080 to 1,815 s each on 16 vCPUs (AMD EPYC).", "ωB97X-D3(BJ) saddle search and vibrations, and single points in four functionals, in PySCF (25 atoms): 2,747 s on 16 vCPUs (AMD EPYC).", "CCSD(T) in a triple-zeta basis, and MP2 in that and a quadruple-zeta one, in PySCF, 2 runs (14 atoms): 1,251 to 1,480 s each on 16 vCPUs (Intel Xeon).", "CCSD(T) in a triple-zeta basis, and MP2 in that and a quadruple-zeta one, in PySCF, 2 runs (11 atoms): 273 to 298 s each on 8 vCPUs (AMD EPYC)."]}